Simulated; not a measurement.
{"material": "P-6m2 TaN(10-10) on I4/m Ga₂Te₅(121)", "family": "metals on semiconductors and insulators", "design": {"substrate": "Ga2Te5", "film": "TaN P-6m2", "fit": 1}, "method": "One abrupt interface between two stoichiometric slabs in vacuum, at 0 K, with the film strained to the substrate. Indices are on the axes of each space group's standard setting. Each crystal was relaxed beforehand in r²SCAN+rVV10 in VASP. The learned potential PET-MAD ranked its faces and endings, and with D3 chose the arrangement, and but for magnetic metals and some other magnets set the film's thinning and inner displacements and each slab's far face, which DFT holds as they are. r²SCAN+rVV10 in our DFT code (PAW, 480 eV, dipole correction) relaxed up to 6 Å on each side of the interface, and the same atoms of each slab alone, for up to three pairs of endings. The values are those of the pair with the highest work of separation less the cost of its two cuts, which is the potential's less what the bare slabs gain in DFT. Band edges are those of the unstrained bulk crystals in HSE06, plus any spin–orbit shift from r²SCAN in VASP, lined up by the atoms' potentials in each slab's middle, and followed to the interface along any field there.", "check_against_measurements": {"summary": "The barriers were compared with published measurements on 249 pairs, whatever face was measured and with a pair's two barriers related by its measured gap, and were 0.45 eV off for electrons and 0.53 for holes (root mean square), with the largest misses on wide gaps. Their differences between two substrates under one metal beat predicting none, though for electrons only narrowly without the gaps of over 5 eV, but those between two metals on one substrate didn't: they were 0.44 eV off against 0.38, though 70% of those measured at 0.2 eV or more had the right sign. The works were compared with those of 62 pairs, mostly from liquid drops on ceramics or glass and then raised by 28% (the median by which the solid metals' calculated surface energies exceed their liquids' measured surface tensions), and were 0.76 J/m² too high on average, most of all on nitrides, SiC and diamond, and their differences were worse than predicting none (1.04 against 0.54 J/m²). The dipole is unchecked. Where two metals' barriers were calculated to differ by 0.65 eV or more, the measured difference was typically a third of that, so a ranking of metals is the calculation's, and may not hold in real contacts. The 25 electron barriers that were calculated at 0.6 eV or less, with 1.5 eV or more for holes, were 0.5 eV too low on average. About a fifth of the library was added after this comparison: most of its magnets, ordered alloys and semimetals, every crystal of over 24 atoms, and those with Pr, Nd or a noble gas. Eleven electron barriers with those metals, seven of them Cr's, were then 0.77 eV off, or 0.43 without Cr on BN, which was 2.2 eV too low. Three more were stopped unfinished.", "properties": {"electron barrier": {"bar": "missed, with an error in a change of substrate of 0.63 eV, against a bar of 0.40 and 1.31 for predicting no change", "least_change_taken_as_resolved": "0.65 eV"}, "hole barrier": {"bar": "missed, with an error in a change of substrate of 0.80 eV, against a bar of 0.40 and 1.71 for predicting no change", "least_change_taken_as_resolved": "0.8 eV"}}, "failed": {"a barrier's change between two metals on one substrate": "an error of 0.44 eV, against a bar of 0.40 and 0.38 for predicting no change", "work of separation": "an error in a change of 1.04 J/m², against a bar of 0.45 and 0.54 for predicting no change"}}, "known_limit": "Against measurements of liquid metals on crystals with a gap, this method's works of separation did worse than predicting no change. They are those of ideal, clean faces, and can be many times the measured ones, above all on diamond, SiC and nitrides.", "warnings": ["Nothing tests how far the two crystals would react in time, or whether this interface could be grown. Other faces, endings or oxygen contents can give very different values."], "substrate": {"formula": "Ga2Te5", "space_group": "I4/m", "lattice_lengths_A": [8.016, 8.016, 6.861], "face": "(121)", "cells_in_the_ending": 1, "outer_planes_before_relaxing": "Ga, Te at 0.3 Å, Te₃ at 0.8 Å, Te at 1.3 Å", "on_the_relaxed_bare_face": "each element's outermost atom lies at a depth of 0.0 Å for Te and 0.7 Å for Ga", "hse06_gap_eV": 1.5, "r2scan_rvv10_gap_without_spin_orbit_coupling_eV": 1.18, "spin_orbit_coupling_included": true, "bare_ionisation_energy_eV": 5.74, "bare_electron_affinity_eV": 4.24}, "film": {"formula": "TaN", "space_group": "P-6m2", "lattice_lengths_A": [2.931, 2.931, 2.881], "face": "(10-10)", "cells_in_the_ending": 1, "outer_planes_before_relaxing": "N, Ta at 0.8 Å, N at 2.5 Å", "on_the_relaxed_bare_face": "each element's outermost atom lies at a depth of 0.0 Å for N and 0.6 Å for Ta", "note": "The lattice lengths are the unstrained crystal's, and the bare levels the strained film's.", "bare_work_function_eV": 5.42}, "fit": "8 cells of TaN(10-10) on 1 of Ga₂Te₅(121), with [2-42-3] along [1-11], in 69.4 Å² and 129 atoms; the film is strained by +2.2% and +0.5% in the plane and −0.4% along its normal", "values": {"electron_barrier_eV": 1.17, "hole_barrier_eV": 0.33, "work_of_separation_J_per_m2": 0.56, "shortest_distance_across_A": 2.02, "interface_dipole_eV": 0.01}, "standard_errors": {}, "definitions": {"electron_barrier_eV": "The substrate's conduction edge less the Fermi level.", "hole_barrier_eV": "The Fermi level less the substrate's valence edge.", "work_of_separation_J_per_m2": "The energy to part the interface into two relaxed slabs, with the film still strained.", "shortest_distance_across_A": "The shortest distance between an atom of the substrate and one of the film.", "interface_dipole_eV": "How far joining raises the film's levels against the substrate's, from where a common vacuum level puts them."}, "search": ["the learned potential PET-MAD, with D3's dispersion, relaxed 32 placings, and has a work of separation of 0.53 J/m² for this one", "Ga₂Te₅ ends, before relaxing and in one cell of its face, in Ga, Te at 0.3 Å, Te₃ at 0.8 Å, Te at 1.3 Å", "TaN ends, before relaxing and in one cell of its face, in N, Ta at 0.8 Å, N at 2.5 Å"], "other_endings": [], "bonding": "shortest distance across 2.02 Å (N–Ga, the film's atom first); contacts within 1.17 times their covalent radii and 0.7 Å of both atoms' shortest: N–Ga 1.4 per nm² at 2.02 Å, Ta–Te 1.4 per nm² at 3.14 Å", "structure": {"cell_A": [[6.626, 0.0, 0.0], [1.297, 10.472, 0.0], [0.0, 0.0, 48.0]], "symbols": "Ga Te Te Te Te Te Ga Ga Te Te Te Te Te Ga Ga Te Te Te Te Te Ga Ga Te Te Te Te Te Ga Ga Te Te Te Te Te Ga Ga Te Te Te Te Te Ga Ga Te Te Te Te Te Ga Ta N Ta N Ta N Ta N Ta N Ta N Ta N Ta N Ta N Ta N Ta N Ta N Ta N Ta N Ta N Ta N Ta N Ta N Ta N Ta N Ta N Ta N Ta N Ta N Ta N Ta N Ta N Ta N Ta N Ta N Ta N Ta N Ta N Ta N Ta N Ta N Ta N Ta N Ta N Ta N", "substrate_atoms": 49, "positions_from_the_learned_potential_A": [[6.49, 5.46, 8.08], [4.11, 6.01, 7.37], [2.81, 0.03, 7.8], [5.68, 1.81, 8.12], [1.37, 3.42, 7.94], [7.56, 7.82, 8.46], [4.9, 8.17, 8.62], [2.09, 0.23, 10.27], [6.04, 0.56, 10.59], [5.9, 4.99, 11.03], [1.78, 6.8, 11.19], [4.27, 8.41, 11.23], [2.84, 2.4, 11.62], [6.87, 2.73, 11.94], [5.09, 5.2, 13.53], [2.48, 5.51, 13.83], [2.35, 9.96, 14.19], [3.55, 1.2, 14.32], [6.05, 2.92, 14.45], [5.92, 7.36, 14.81], [3.31, 7.67, 15.12], [1.54, 10.14, 16.7], [5.55, 10.45, 17.01], [4.13, 4.42, 17.37], [6.63, 6.14, 17.5], [2.5, 7.85, 17.63], [1.07, 1.82, 17.99], [5.09, 2.13, 18.29], [3.31, 4.6, 19.88], [0.7, 4.91, 20.18], [7.2, 9.36, 20.55], [1.78, 0.6, 20.68], [4.27, 2.32, 20.8], [4.15, 6.76, 21.17], [1.54, 7.07, 21.47], [6.31, 9.51, 23.03], [3.71, 9.84, 23.35], [2.27, 3.92, 23.64], [4.83, 5.57, 23.87], [7.32, 7.28, 23.96], [5.79, 1.23, 24.38], [3.11, 1.61, 24.57], [1.53, 4.14, 26.2], [5.59, 4.49, 26.69], [5.2, 8.73, 26.75], [6.12, 0.05, 26.9], [2.34, 1.82, 27.01], [2.45, 6.34, 27.29], [6.56, 6.75, 27.75], [2.18, 6.05, 40.63], [6.81, 6.7, 39.83], [0.85, 5.39, 38.15], [5.49, 6.04, 37.3], [2.17, 6.05, 35.62], [6.81, 6.7, 34.78], [0.85, 5.39, 33.07], [5.5, 6.05, 32.25], [6.13, 4.7, 30.49], [6.74, 6.73, 29.75], [4.82, 7.36, 40.63], [2.83, 8.01, 39.83], [3.5, 6.7, 38.15], [1.51, 7.35, 37.3], [4.82, 7.35, 35.62], [2.83, 8.01, 34.78], [3.49, 6.7, 33.08], [1.5, 7.35, 32.24], [2.21, 6.04, 30.37], [2.84, 8.05, 29.91], [7.47, 8.67, 40.63], [5.48, 9.32, 39.83], [6.14, 8.01, 38.15], [4.15, 8.66, 37.3], [7.46, 8.66, 35.62], [5.48, 9.32, 34.78], [6.14, 8.01, 33.09], [4.16, 8.66, 32.28], [4.79, 7.38, 30.53], [5.49, 9.33, 29.93], [3.49, 9.97, 40.63], [0.21, 0.16, 39.83], [2.17, 9.32, 38.15], [6.8, 9.97, 37.3], [3.49, 9.97, 35.62], [0.2, 0.16, 34.78], [2.16, 9.31, 33.09], [6.8, 9.97, 32.29], [7.47, 8.7, 30.53], [0.21, 0.15, 29.91], [4.84, 0.81, 40.63], [2.85, 1.47, 39.83], [3.52, 0.15, 38.15], [1.52, 0.81, 37.3], [4.84, 0.81, 35.62], [2.85, 1.47, 34.78], [3.52, 0.16, 33.1], [1.53, 0.81, 32.29], [3.5, 9.98, 30.52], [2.86, 1.45, 29.95], [0.86, 2.12, 40.63], [5.5, 2.77, 39.83], [6.16, 1.46, 38.15], [4.17, 2.12, 37.3], [0.86, 2.12, 35.62], [5.5, 2.77, 34.78], [6.16, 1.47, 33.1], [4.18, 2.12, 32.29], [4.84, 0.82, 30.51], [5.49, 2.76, 29.91], [3.51, 3.43, 40.63], [1.52, 4.08, 39.83], [2.18, 2.77, 38.15], [6.82, 3.43, 37.3], [3.5, 3.43, 35.62], [1.52, 4.08, 34.78], [2.18, 2.77, 33.09], [6.82, 3.43, 32.27], [0.86, 2.13, 30.51], [1.5, 4.05, 29.88], [6.16, 4.74, 40.63], [4.17, 5.39, 39.83], [4.83, 4.08, 38.15], [2.84, 4.74, 37.3], [6.15, 4.74, 35.62], [4.16, 5.39, 34.78], [4.83, 4.09, 33.09], [2.84, 4.73, 32.26], [3.5, 3.42, 30.51], [4.2, 5.38, 29.9]], "relaxed_positions_A": [[6.49, 5.46, 8.08], [4.11, 6.01, 7.37], [2.81, 0.03, 7.8], [5.68, 1.81, 8.12], [1.37, 3.42, 7.94], [7.56, 7.82, 8.46], [4.9, 8.17, 8.62], [2.09, 0.23, 10.27], [6.04, 0.56, 10.59], [5.9, 4.99, 11.03], [1.78, 6.8, 11.19], [4.27, 8.41, 11.23], [2.84, 2.4, 11.62], [6.87, 2.73, 11.94], [5.09, 5.2, 13.53], [2.48, 5.51, 13.83], [2.35, 9.96, 14.19], [3.55, 1.2, 14.32], [6.05, 2.92, 14.45], [5.92, 7.36, 14.81], [3.31, 7.67, 15.12], [1.54, 10.14, 16.7], [5.55, 10.45, 17.01], [4.13, 4.42, 17.37], [6.63, 6.14, 17.5], [2.5, 7.85, 17.63], [1.07, 1.82, 17.99], [5.09, 2.13, 18.29], [3.31, 4.6, 19.88], [0.7, 4.91, 20.18], [7.2, 9.36, 20.55], [1.78, 0.6, 20.68], [4.27, 2.32, 20.8], [4.15, 6.76, 21.17], [1.54, 7.07, 21.47], [6.32, 9.52, 23.03], [3.73, 9.86, 23.35], [2.29, 3.93, 23.63], [4.83, 5.57, 23.87], [7.32, 7.3, 23.96], [5.83, 1.23, 24.38], [3.15, 1.63, 24.57], [1.58, 4.16, 26.21], [5.62, 4.49, 26.67], [5.26, 8.76, 26.76], [6.17, 0.08, 26.92], [2.43, 1.84, 27.03], [2.49, 6.36, 27.3], [6.59, 6.74, 27.76], [2.17, 6.03, 40.63], [6.8, 6.69, 39.84], [0.84, 5.38, 38.15], [5.48, 6.03, 37.3], [2.16, 6.03, 35.63], [6.8, 6.69, 34.79], [0.85, 5.38, 33.08], [5.48, 6.04, 32.26], [6.13, 4.69, 30.51], [6.73, 6.72, 29.77], [4.82, 7.34, 40.63], [2.82, 8.0, 39.84], [3.49, 6.68, 38.15], [1.5, 7.34, 37.3], [4.81, 7.34, 35.63], [2.82, 8.0, 34.79], [3.48, 6.68, 33.09], [1.48, 7.34, 32.24], [2.2, 6.01, 30.4], [2.84, 8.03, 29.94], [7.46, 8.65, 40.63], [5.47, 9.31, 39.84], [6.13, 7.99, 38.15], [4.14, 8.65, 37.3], [7.46, 8.65, 35.63], [5.47, 9.3, 34.79], [6.13, 7.99, 33.1], [4.14, 8.65, 32.29], [4.77, 7.36, 30.55], [5.48, 9.32, 29.98], [3.48, 9.96, 40.63], [0.2, 0.14, 39.84], [2.16, 9.3, 38.15], [6.79, 9.96, 37.3], [3.48, 9.96, 35.63], [0.19, 0.14, 34.79], [2.15, 9.3, 33.1], [6.8, 9.96, 32.28], [7.46, 8.68, 30.54], [0.19, 0.13, 29.94], [4.83, 0.8, 40.63], [2.84, 1.45, 39.84], [3.51, 0.14, 38.15], [1.51, 0.8, 37.3], [4.83, 0.8, 35.63], [2.84, 1.45, 34.79], [3.51, 0.14, 33.11], [1.51, 0.8, 32.29], [3.48, 9.96, 30.54], [2.85, 1.44, 29.99], [0.85, 2.11, 40.63], [5.49, 2.76, 39.84], [6.15, 1.45, 38.15], [4.16, 2.1, 37.3], [0.85, 2.1, 35.63], [5.49, 2.76, 34.79], [6.15, 1.45, 33.11], [4.17, 2.11, 32.29], [4.83, 0.8, 30.54], [5.49, 2.75, 29.95], [3.5, 3.42, 40.63], [1.51, 4.07, 39.84], [2.17, 2.76, 38.15], [6.81, 3.41, 37.3], [3.49, 3.41, 35.63], [1.51, 4.07, 34.79], [2.17, 2.76, 33.1], [6.81, 3.42, 32.27], [0.86, 2.11, 30.53], [1.5, 4.03, 29.91], [6.15, 4.72, 40.63], [4.16, 5.38, 39.84], [4.82, 4.07, 38.15], [2.83, 4.72, 37.3], [6.14, 4.72, 35.63], [4.15, 5.38, 34.79], [4.82, 4.07, 33.1], [2.83, 4.72, 32.26], [3.5, 3.4, 30.53], [4.18, 5.37, 29.95]], "largest_force_eV_per_A": 0.03}, "run_times": ["structure search with the learned potential PET-MAD and D3 (129 atoms): 235 s on 16 vCPUs (AMD EPYC).", "r²SCAN+rVV10 potentials and edges of a bulk crystal in our DFT code (7 atoms): 7 s on 16 vCPUs (Intel Xeon).", "HSE06 band edges of a bulk crystal in our DFT code (7 atoms): 8 s on 16 vCPUs (AMD EPYC).", "r²SCAN+rVV10 relaxation of a slab in our DFT code, 3 runs (49 to 129 atoms): 59 to 459 s each on 16 vCPUs (AMD EPYC, Intel Xeon).", "r²SCAN+rVV10 single point of a slab in our DFT code (129 atoms): 302 s on 60 vCPUs (Intel Xeon).", "r²SCAN+rVV10 single point of a slab in our DFT code, 2 runs (49 to 80 atoms): 101 to 117 s each on 16 vCPUs (Intel Xeon)."]}